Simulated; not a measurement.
{"formula": "La4SiO8", "space_group": "Pnma", "property": "Raman spectrum", "method": {"name": "harmonic modes at Γ, from force constants, Born charges and Raman tensors by perturbation theory in r²SCAN, with Placzek's formula for a powder's areas at 532 nm and 300 K, off resonance", "program": "The DFT code, with our own scripts for the modes, their symmetries and their areas", "known_error": "In our tests on 40 insulators, half of 110 measured Raman lines were met within 1.4%, and nine in ten within 7%; the line of largest area was the one that is measured strongest in 8 of 10 crystals (whose spectra we took from memory), and no efficiency was set against a measured one."}, "notes": ["Strongest means of largest area. Widths aren't calculated, and a narrow line may stand taller.", "Only a few kinds of bond are examined in naming a mode's motion, so it may also stretch others.", "The remaining notes are on the crystal's structure and ground state.", "The gap in r²SCAN is typically 20 to 30% too narrow, by our tests."], "caution": "Some of these results are doubtful; see the notes after them.", "values": {"lines_allowed_by_symmetry": 78, "strongest_line_cm-1": 291, "strongest_line_percent_of_area": 10, "strongest_line_efficiency_1e-9_per_cm_per_sr": 45, "total_efficiency_1e-9_per_cm_per_sr": 460, "lines": [{"frequency_cm-1": 55, "symmetry": "Ag", "area_percent_of_strongest": 1, "kinetic_energy_and_motion": "La 69%, O 23%"}, {"frequency_cm-1": 58, "symmetry": "B3g", "area_percent_of_strongest": "<1", "kinetic_energy_and_motion": "La 82%"}, {"frequency_cm-1": 81, "symmetry": "B1g", "area_percent_of_strongest": 45, "kinetic_energy_and_motion": "La 91%"}, {"frequency_cm-1": 82, "symmetry": "B2g", "area_percent_of_strongest": "<1", "kinetic_energy_and_motion": "La 93%"}, {"frequency_cm-1": 86, "symmetry": "Ag", "area_percent_of_strongest": 19, "kinetic_energy_and_motion": "O 56%, La 35%"}, {"frequency_cm-1": 94, "symmetry": "B2g", "area_percent_of_strongest": 3, "kinetic_energy_and_motion": "La 87%"}, {"frequency_cm-1": 105, "symmetry": "B1g", "area_percent_of_strongest": 9, "kinetic_energy_and_motion": "La 92%"}, {"frequency_cm-1": 108, "symmetry": "B3g", "area_percent_of_strongest": 6, "kinetic_energy_and_motion": "La 97%"}, {"frequency_cm-1": 113, "symmetry": "Ag", "area_percent_of_strongest": 10, "kinetic_energy_and_motion": "La 80%, O 19%"}, {"frequency_cm-1": 114, "symmetry": "B1g", "area_percent_of_strongest": "<1", "kinetic_energy_and_motion": "La 91%"}, {"frequency_cm-1": 118, "symmetry": "B3g", "area_percent_of_strongest": 1, "kinetic_energy_and_motion": "La 98%"}, {"frequency_cm-1": 124, "symmetry": "B2g", "area_percent_of_strongest": "<1", "kinetic_energy_and_motion": "La 77%, O 18%"}, {"frequency_cm-1": 128, "symmetry": "B2g", "area_percent_of_strongest": 1, "kinetic_energy_and_motion": "La 90%"}, {"frequency_cm-1": 129, "symmetry": "B3g", "area_percent_of_strongest": "<1", "kinetic_energy_and_motion": "La 96%"}, {"frequency_cm-1": 129, "symmetry": "Ag", "area_percent_of_strongest": 3, "kinetic_energy_and_motion": "La 93%"}, {"frequency_cm-1": 137, "symmetry": "Ag", "area_percent_of_strongest": 6, "kinetic_energy_and_motion": "La 86%"}, {"frequency_cm-1": 138, "symmetry": "B1g", "area_percent_of_strongest": 6, "kinetic_energy_and_motion": "La 66%, O 33%"}, {"frequency_cm-1": 142, "symmetry": "B1g", "area_percent_of_strongest": 2, "kinetic_energy_and_motion": "O 64%, La 36%; turns SiO₄ groups"}, {"frequency_cm-1": 151, "symmetry": "Ag", "area_percent_of_strongest": 8, "kinetic_energy_and_motion": "La 48%, O 40%"}, {"frequency_cm-1": 153, "symmetry": "B2g", "area_percent_of_strongest": 6, "kinetic_energy_and_motion": "La 73%, O 25%"}, {"frequency_cm-1": 169, "symmetry": "Ag", "area_percent_of_strongest": 3, "kinetic_energy_and_motion": "La 75%, O 21%"}, {"frequency_cm-1": 176, "symmetry": "B3g", "area_percent_of_strongest": 2, "kinetic_energy_and_motion": "O 57%, Si 24%, La 19%; shifts SiO₄ groups"}, {"frequency_cm-1": 180, "symmetry": "Ag", "area_percent_of_strongest": 10, "kinetic_energy_and_motion": "La 64%, O 27%"}, {"frequency_cm-1": 183, "symmetry": "B3g", "area_percent_of_strongest": 1, "kinetic_energy_and_motion": "O 73%, La 27%; turns SiO₄ groups"}, {"frequency_cm-1": 183, "symmetry": "B2g", "area_percent_of_strongest": 5, "kinetic_energy_and_motion": "La 77%, O 18%"}, {"frequency_cm-1": 186, "symmetry": "B1g", "area_percent_of_strongest": 13, "kinetic_energy_and_motion": "O 71%, La 16%; stretches La–O"}, {"frequency_cm-1": 187, "symmetry": "Ag", "area_percent_of_strongest": 12, "kinetic_energy_and_motion": "O 62%, La 34%; stretches La–O"}, {"frequency_cm-1": 190, "symmetry": "B2g", "area_percent_of_strongest": 15, "kinetic_energy_and_motion": "La 52%, O 40%"}, {"frequency_cm-1": 197, "symmetry": "B2g", "area_percent_of_strongest": 7, "kinetic_energy_and_motion": "O 46%, La 39%"}, {"frequency_cm-1": 199, "symmetry": "B1g", "area_percent_of_strongest": 6, "kinetic_energy_and_motion": "O 67%, La 23%"}, {"frequency_cm-1": 215, "symmetry": "B3g", "area_percent_of_strongest": "<1", "kinetic_energy_and_motion": "O 99%; turns SiO₄ groups"}, {"frequency_cm-1": 218, "symmetry": "B2g", "area_percent_of_strongest": 3, "kinetic_energy_and_motion": "La 66%, O 28%"}, {"frequency_cm-1": 219, "symmetry": "B1g", "area_percent_of_strongest": 19, "kinetic_energy_and_motion": "La 73%, O 23%"}, {"frequency_cm-1": 222, "symmetry": "B3g", "area_percent_of_strongest": 3, "kinetic_energy_and_motion": "La 67%, O 33%"}, {"frequency_cm-1": 223, "symmetry": "Ag", "area_percent_of_strongest": 34, "kinetic_energy_and_motion": "La 93%"}, {"frequency_cm-1": 239, "symmetry": "B2g", "area_percent_of_strongest": "<1", "kinetic_energy_and_motion": "O 66%, La 18%, Si 17%"}, {"frequency_cm-1": 270, "symmetry": "B2g", "area_percent_of_strongest": 68, "kinetic_energy_and_motion": "O 97%; stretches La–O"}, {"frequency_cm-1": 271, "symmetry": "Ag", "area_percent_of_strongest": 2, "kinetic_energy_and_motion": "O 96%; stretches La–O"}, {"frequency_cm-1": 273, "symmetry": "B3g", "area_percent_of_strongest": 1, "kinetic_energy_and_motion": "O 95%; stretches La–O"}, {"frequency_cm-1": 273, "symmetry": "Ag", "area_percent_of_strongest": 5, "kinetic_energy_and_motion": "O 94%; stretches La–O"}, {"frequency_cm-1": 274, "symmetry": "B1g", "area_percent_of_strongest": "<1", "kinetic_energy_and_motion": "O 95%; stretches La–O"}, {"frequency_cm-1": 278, "symmetry": "B2g", "area_percent_of_strongest": "<1", "kinetic_energy_and_motion": "O 89%; stretches La–O"}, {"frequency_cm-1": 286, "symmetry": "B1g", "area_percent_of_strongest": 5, "kinetic_energy_and_motion": "O 100%; stretches La–O"}, {"frequency_cm-1": 291, "symmetry": "B3g", "area_percent_of_strongest": 100, "kinetic_energy_and_motion": "O 98%; stretches La–O"}, {"frequency_cm-1": 312, "symmetry": "Ag", "area_percent_of_strongest": 2, "kinetic_energy_and_motion": "O 98%; stretches La–O"}, {"frequency_cm-1": 313, "symmetry": "B2g", "area_percent_of_strongest": 23, "kinetic_energy_and_motion": "O 97%; stretches La–O"}, {"frequency_cm-1": 355, "symmetry": "Ag", "area_percent_of_strongest": 38, "kinetic_energy_and_motion": "O 100%; bends SiO₄ groups"}, {"frequency_cm-1": 358, "symmetry": "B2g", "area_percent_of_strongest": 2, "kinetic_energy_and_motion": "O 93%; bends SiO₄ groups"}, {"frequency_cm-1": 360, "symmetry": "B1g", "area_percent_of_strongest": "<1", "kinetic_energy_and_motion": "O 100%; bends SiO₄ groups"}, {"frequency_cm-1": 374, "symmetry": "B3g", "area_percent_of_strongest": 78, "kinetic_energy_and_motion": "O 98%; stretches La–O"}, {"frequency_cm-1": 381, "symmetry": "B1g", "area_percent_of_strongest": 5, "kinetic_energy_and_motion": "O 97%; stretches La–O"}, {"frequency_cm-1": 390, "symmetry": "B3g", "area_percent_of_strongest": 37, "kinetic_energy_and_motion": "O 100%; stretches La–O"}, {"frequency_cm-1": 393, "symmetry": "Ag", "area_percent_of_strongest": 65, "kinetic_energy_and_motion": "O 96%; stretches La–O"}, {"frequency_cm-1": 398, "symmetry": "B2g", "area_percent_of_strongest": 82, "kinetic_energy_and_motion": "O 98%; stretches La–O"}, {"frequency_cm-1": 401, "symmetry": "B3g", "area_percent_of_strongest": 7, "kinetic_energy_and_motion": "O 93%; stretches La–O"}, {"frequency_cm-1": 401, "symmetry": "B1g", "area_percent_of_strongest": 10, "kinetic_energy_and_motion": "O 94%; stretches La–O"}, {"frequency_cm-1": 418, "symmetry": "Ag", "area_percent_of_strongest": 33, "kinetic_energy_and_motion": "O 95%; stretches La–O"}, {"frequency_cm-1": 425, "symmetry": "B2g", "area_percent_of_strongest": 57, "kinetic_energy_and_motion": "O 99%; stretches La–O"}, {"frequency_cm-1": 463, "symmetry": "B3g", "area_percent_of_strongest": 7, "kinetic_energy_and_motion": "O 91%; stretches La–O"}, {"frequency_cm-1": 468, "symmetry": "B1g", "area_percent_of_strongest": 3, "kinetic_energy_and_motion": "O 89%; stretches La–O"}, {"frequency_cm-1": 477, "symmetry": "Ag", "area_percent_of_strongest": 2, "kinetic_energy_and_motion": "O 74%, Si 25%; bends SiO₄ groups"}, {"frequency_cm-1": 488, "symmetry": "Ag", "area_percent_of_strongest": 26, "kinetic_energy_and_motion": "O 76%, Si 23%; bends SiO₄ groups"}, {"frequency_cm-1": 491, "symmetry": "B2g", "area_percent_of_strongest": "<1", "kinetic_energy_and_motion": "O 76%, Si 23%; bends SiO₄ groups"}, {"frequency_cm-1": 514, "symmetry": "B2g", "area_percent_of_strongest": "<1", "kinetic_energy_and_motion": "O 91%; bends SiO₄ groups"}, {"frequency_cm-1": 516, "symmetry": "B1g", "area_percent_of_strongest": "<1", "kinetic_energy_and_motion": "O 92%; stretches La–O"}, {"frequency_cm-1": 522, "symmetry": "B3g", "area_percent_of_strongest": 1, "kinetic_energy_and_motion": "O 87%; bends SiO₄ groups"}, {"frequency_cm-1": 533, "symmetry": "Ag", "area_percent_of_strongest": 34, "kinetic_energy_and_motion": "O 95%; stretches La–O"}, {"frequency_cm-1": 535, "symmetry": "B2g", "area_percent_of_strongest": "<1", "kinetic_energy_and_motion": "O 94%; stretches La–O"}, {"frequency_cm-1": 550, "symmetry": "Ag", "area_percent_of_strongest": 5, "kinetic_energy_and_motion": "O 98%; stretches La–O"}, {"frequency_cm-1": 562, "symmetry": "B2g", "area_percent_of_strongest": "<1", "kinetic_energy_and_motion": "O 90%; stretches La–O"}, {"frequency_cm-1": 801, "symmetry": "Ag", "area_percent_of_strongest": 40, "kinetic_energy_and_motion": "O 99%; stretches Si–O symmetrically"}, {"frequency_cm-1": 803, "symmetry": "B2g", "area_percent_of_strongest": "<1", "kinetic_energy_and_motion": "O 98%; stretches Si–O symmetrically"}, {"frequency_cm-1": 830, "symmetry": "Ag", "area_percent_of_strongest": 3, "kinetic_energy_and_motion": "O 54%, Si 45%; stretches Si–O antisymmetrically"}, {"frequency_cm-1": 835, "symmetry": "B2g", "area_percent_of_strongest": 1, "kinetic_energy_and_motion": "O 54%, Si 46%; stretches Si–O antisymmetrically"}, {"frequency_cm-1": 843, "symmetry": "B3g", "area_percent_of_strongest": 5, "kinetic_energy_and_motion": "O 55%, Si 45%; stretches Si–O antisymmetrically"}, {"frequency_cm-1": 869, "symmetry": "Ag", "area_percent_of_strongest": 16, "kinetic_energy_and_motion": "O 52%, Si 47%; stretches Si–O antisymmetrically"}, {"frequency_cm-1": 871, "symmetry": "B1g", "area_percent_of_strongest": "<1", "kinetic_energy_and_motion": "O 53%, Si 46%; stretches Si–O antisymmetrically"}, {"frequency_cm-1": 903, "symmetry": "B2g", "area_percent_of_strongest": "<1", "kinetic_energy_and_motion": "O 56%, Si 44%; stretches Si–O antisymmetrically"}], "optical_modes_by_where_symmetry_allows_them": {"Raman": "23Ag + 16B1g + 23B2g + 16B3g", "infrared": "22B1u + 15B2u + 22B3u", "neither Raman nor infrared": "16Au"}, "mean_electronic_permittivity": 3.91}, "structure": {"cell": {"a": 18.127, "b": 7.642, "c": 5.795}, "sites": [["La", "4c", 0.0095, 0.25, 0.0124], ["La", "4c", 0.2185, 0.25, 0.0275], ["La", "8d", 0.1053, 0.0085, 0.514], ["Si", "4c", 0.3082, 0.25, 0.4927], ["O", "4c", 0.1166, 0.25, 0.2592], ["O", "4c", 0.1246, 0.25, 0.7688], ["O", "4c", 0.3386, 0.25, 0.7605], ["O", "4c", 0.3764, 0.25, 0.3014], ["O", "8d", 0.0043, 0.5148, 0.26], ["O", "8d", 0.2409, 0.5747, 0.9328]], "relaxed_in": "r²SCAN", "starting_structure": "a guess, made by putting other elements into another crystal's structure, and relaxing or resizing it with learned potentials"}, "ground_state": {"method": "r²SCAN", "program": "dft", "energy_above_hull_meV_per_atom": 0, "magnetic_order": "none"}, "notes_on_the_results": {"notes": ["The line at 398 cm⁻¹ is 82% as strong as the strongest, so a small error could make them change places.", "In the vibration at 291 cm⁻¹, with the largest move of an atom taken as 0.1 Å, the first-order changes of length include −0.08 to +0.08 Å for La–O (2.27 to 2.67 Å long, and changing most at 2.38).", "For the three strongest lines, the sites with at least 15% of the kinetic energy are: O5 (59%) in the B3g line at 291 cm⁻¹; O5 (38%), O2 (34%) and O1 (20%) in the B2g line at 398 cm⁻¹; O2 (33%), O5 (25%) and O4 (15%) in the B3g line at 374 cm⁻¹. An element's sites are numbered in the structure's order.", "A separate calculation of its harmonic spectrum, by frozen waves, found no imaginary mode at its own wavevectors."]}, "run_times": {"this_property": ["r²SCAN DFPT Γ-point phonons, permittivity and Born charges with their ground state (52 atoms, 12 k-points, further k-points of its own for the field's response): 3.9 min on 16 vCPUs (Intel Xeon).", "r²SCAN DFPT Raman tensors and χ⁽²⁾ with their ground state (52 atoms, 6 k-points, 24-point k-mesh for the density and further k-points of its own for the field's response): 2.2 min on 16 vCPUs (AMD EPYC).", "Together these used 98 vCPU-minutes."]}}